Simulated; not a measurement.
{"material": "Fd-3m La₂Hf₂O₇(110) on P2/c InTaO₄(110)", "family": "junctions of semiconductors and insulators", "design": {"substrate": "InTaO4", "film": "La2Hf2O7", "fit": 1}, "method": "One abrupt interface between two stoichiometric slabs in vacuum, at 0 K, with the film strained to the substrate. Indices are on the axes of each space group's standard setting. Each crystal was relaxed beforehand in r²SCAN+rVV10 in VASP. The learned potential PET-MAD ranked its faces and endings, and with D3 chose the arrangement, and but for magnetic metals and some other magnets set the film's thinning and inner displacements and each slab's far face, which DFT holds as they are. r²SCAN+rVV10 in our DFT code (PAW, 480 eV, dipole correction) relaxed up to 6 Å on each side of the interface, and the same atoms of each slab alone, for up to three pairs of endings. The values are those of the pair with the highest work of separation less the cost of its two cuts, which is the potential's less what the bare slabs gain in DFT. Band edges are those of the unstrained bulk crystals in HSE06, plus any spin–orbit shift from r²SCAN in VASP, lined up by the atoms' potentials in each slab's middle, and followed to the interface along any field there.", "check_against_measurements": {"summary": "The valence offsets were compared with published measurements on 103 pairs, whatever face was measured, and the conduction offsets on 40, many of them derived from measured gaps. They were 0.91 and 0.93 eV off (root mean square). Half of the valence offsets were within 0.38 eV, but 19 missed by over 1 eV, and the worst by 3.9 eV. Sorted afterwards, those with a face that is said to be made neutral by a partly filled plane, or with a warning of a field, did no better than predicting no change, and those with a gap of over 6 eV were about 1.2 eV off. The work and the dipole are unchecked. About a fifth of the library was added after this comparison: most of its magnets, ordered alloys and semimetals, every crystal of over 24 atoms, and those with Pr, Nd or a noble gas.", "properties": {"valence offset": {"bar": "missed, with a mean error in a change of 0.92 eV, against a bar of 0.35 and 1.76 for predicting no change", "least_change_taken_as_resolved": "0.95 eV"}, "conduction offset": {"bar": "missed, with a mean error in a change of 0.70 eV, against a bar of 0.35 and 1.42 for predicting no change", "least_change_taken_as_resolved": "0.95 eV"}}}, "known_limit": "Our DFT code often warns that a k-mesh, which is shifted off Γ, lacks the crystal's symmetry. For 107 bulk crystals with that warning, the HSE06 gaps were within 0.1 eV of VASP's. Its effect on the slabs is untested.", "warnings": ["Nothing tests how far the two crystals would react in time, or whether this interface could be grown. Other faces, endings or oxygen contents can give very different values."], "caution": "Some of these results are doubtful; see the notes after them.", "substrate": {"formula": "InTaO4", "space_group": "P2/c", "lattice_lengths_A": [4.837, 5.782, 5.162], "face": "(110)", "cells_in_the_ending": 1, "outer_planes_before_relaxing": "InTaO₂, O₂ at 0.8 Å, O₂ at 2.0 Å, InTaO₂ at 2.7 Å", "on_the_relaxed_bare_face": "each element's outermost atom lies at a depth of 0.0 Å for O, 0.6 Å for In and 0.7 Å for Ta", "hse06_gap_eV": 5.36, "r2scan_rvv10_gap_without_spin_orbit_coupling_eV": 4.31, "spin_orbit_coupling_included": true, "bare_ionisation_energy_eV": 8.13, "bare_electron_affinity_eV": 2.77}, "film": {"formula": "La2Hf2O7", "space_group": "Fd-3m", "lattice_lengths_A": [10.736, 10.736, 10.736], "face": "(110)", "cells_in_the_ending": 1, "outer_planes_before_relaxing": "O₂, LaHf at 0.3 Å, O₂ at 0.7 Å, La₂Hf₂O₆ at 2.2 Å (the cut goes through a plane of O₄, and leaves it partly filled, with O₂)", "on_the_relaxed_bare_face": "each element's outermost atom lies at a depth of 0.0 Å for O, 0.2 Å for La and 0.4 Å for Hf", "note": "The lattice lengths are the unstrained crystal's, and the bare levels the strained film's.", "hse06_gap_eV": 5.9, "r2scan_rvv10_gap_without_spin_orbit_coupling_eV": 4.76, "spin_orbit_coupling_included": true, "bare_ionisation_energy_eV": 6.56, "bare_electron_affinity_eV": 0.65}, "fit": "1 cell of La₂Hf₂O₇(110) on 2 of InTaO₄(110), with [1-10] along [1-10], in 77.8 Å² and 230 atoms; the film is strained by −0.5% and −4.0% in the plane and +2.0% along its normal", "values": {"valence_offset_eV": 0.44, "conduction_offset_eV": 0.99, "work_of_separation_J_per_m2": 1.59, "shortest_distance_across_A": 2.08, "interface_dipole_eV": -1.13, "alignment": "staggered (type II), with the lower conduction edge in InTaO₄ and the higher valence edge in La₂Hf₂O₇"}, "standard_errors": {}, "definitions": {"valence_offset_eV": "The film's valence edge less the substrate's.", "conduction_offset_eV": "The film's conduction edge less the substrate's.", "work_of_separation_J_per_m2": "The energy to part the interface into two relaxed slabs, with the film still strained.", "shortest_distance_across_A": "The shortest distance between an atom of the substrate and one of the film.", "interface_dipole_eV": "How far joining raises the film's levels against the substrate's, from where a common vacuum level puts them."}, "search": ["the learned potential PET-MAD, with D3's dispersion, relaxed 32 placings, and has a work of separation of 1.60 J/m² for this one", "InTaO₄ ends, before relaxing and in one cell of its face, in InTaO₂, O₂ at 0.8 Å, O₂ at 2.0 Å, InTaO₂ at 2.7 Å", "La₂Hf₂O₇ ends, before relaxing and in one cell of its face, in O₂, LaHf at 0.3 Å, O₂ at 0.7 Å, La₂Hf₂O₆ at 2.2 Å (the cut goes through a plane of O₄, and leaves it partly filled, with O₂)"], "other_endings": [], "bonding": "shortest distance across 2.08 Å (O–Ta, the film's atom first); contacts within 1.17 times their covalent radii and 0.7 Å of both atoms' shortest: O–Ta 2.6 per nm² at 2.08–2.19 Å, O–In 2.6 per nm² at 2.10–2.18 Å, Hf–O 2.6 per nm² at 2.11–2.32 Å, La–O 5.1 per nm² at 2.51–3.19 Å", "structure": {"cell_A": [[-0.112, 7.537, 0.0], [-10.324, 0.0, 0.0], [0.0, 0.0, 53.76]], "symbols": "O O Ta In O O O O In Ta O O O O Ta In O O O O In Ta O O O O Ta In O O O O In Ta O O O O Ta In O O O O In Ta O O O O Ta In O O O O In Ta O O O O Ta In O O O O In Ta O O O O Ta In O O O O In Ta O O O O Ta In O O O O In Ta O O O O Ta In O O O O In Ta O O O O Ta In O O O O In Ta O O O O La Hf O O La La Hf Hf O O O O O O O O O O La La Hf Hf O O O O La La Hf Hf O O O O O O O O O O La La Hf Hf O O O O La La Hf Hf O O O O O O O O O O La La Hf Hf O O O O La La Hf Hf O O O O O O O O O O La La Hf Hf O O O O La La Hf Hf O O O O O O O O La Hf O O", "substrate_atoms": 120, "positions_from_the_learned_potential_A": [[-3.35, 4.59, 7.47], [-3.81, 1.1, 7.41], [-3.83, 2.86, 8.13], [-3.56, 6.63, 8.05], [-0.39, 3.23, 8.55], [-1.71, 7.23, 8.68], [-2.95, 2.6, 9.76], [-4.59, 6.27, 9.85], [-1.11, 3.44, 10.48], [-1.11, 7.19, 10.41], [-0.28, 1.38, 10.66], [-2.05, 5.31, 10.69], [-2.66, 0.03, 11.46], [-4.48, 3.96, 11.53], [-3.7, 5.68, 11.72], [-3.68, 1.87, 11.74], [-0.17, 6.63, 12.26], [-1.91, 2.86, 12.42], [-2.95, 5.55, 13.45], [-4.64, 1.78, 13.61], [-1.18, 6.56, 14.12], [-1.12, 2.77, 14.14], [-0.37, 4.49, 14.33], [-2.06, 0.88, 14.37], [-2.76, 3.12, 15.2], [-4.57, 7.04, 15.24], [-3.7, 1.23, 15.43], [-3.76, 4.98, 15.44], [-0.18, 2.21, 15.96], [-1.98, 5.99, 16.12], [-2.95, 1.11, 17.16], [-4.76, 4.89, 17.32], [-1.18, 2.12, 17.83], [-1.23, 5.87, 17.85], [-0.37, 0.06, 18.04], [-2.18, 3.98, 18.08], [-2.87, 6.22, 18.91], [-4.57, 2.61, 18.94], [-3.82, 4.33, 19.14], [-3.76, 0.54, 19.15], [-0.29, 5.31, 19.67], [-1.98, 1.55, 19.83], [-3.02, 4.23, 20.85], [-4.78, 0.43, 21.02], [-1.24, 5.25, 21.53], [-1.21, 1.45, 21.54], [-0.47, 3.16, 21.8], [-2.28, 7.07, 21.8], [-2.88, 1.75, 22.57], [-4.7, 5.67, 22.65], [-3.95, 7.4, 22.78], [-3.8, 3.62, 22.76], [-0.3, 0.89, 23.39], [-2.12, 4.73, 23.49], [-3.42, 7.31, 24.58], [-4.57, 3.5, 24.73], [-1.41, 0.64, 25.11], [-1.26, 4.42, 25.14], [-1.04, 6.23, 25.64], [-2.14, 2.6, 25.2], [-8.52, 4.59, 7.47], [-8.97, 1.1, 7.41], [-9.0, 2.86, 8.13], [-8.73, 6.63, 8.05], [-5.55, 3.23, 8.55], [-6.87, 7.23, 8.68], [-8.12, 2.6, 9.76], [-9.75, 6.27, 9.85], [-6.27, 3.44, 10.48], [-6.27, 7.19, 10.41], [-5.44, 1.38, 10.66], [-7.21, 5.31, 10.69], [-7.82, 0.03, 11.46], [-9.64, 3.96, 11.53], [-8.86, 5.68, 11.72], [-8.84, 1.87, 11.74], [-5.33, 6.63, 12.26], [-7.07, 2.86, 12.42], [-8.11, 5.55, 13.45], [-9.81, 1.78, 13.61], [-6.34, 6.56, 14.12], [-6.28, 2.77, 14.14], [-5.53, 4.49, 14.33], [-7.23, 0.88, 14.37], [-7.92, 3.12, 15.2], [-9.73, 7.04, 15.24], [-8.87, 1.23, 15.43], [-8.92, 4.98, 15.44], [-5.34, 2.21, 15.96], [-7.15, 5.99, 16.12], [-8.11, 1.11, 17.16], [-9.92, 4.89, 17.32], [-6.34, 2.12, 17.83], [-6.4, 5.87, 17.85], [-5.53, 0.06, 18.04], [-7.34, 3.98, 18.08], [-8.04, 6.22, 18.91], [-9.73, 2.61, 18.94], [-8.98, 4.33, 19.14], [-8.92, 0.54, 19.15], [-5.46, 5.31, 19.67], [-7.15, 1.55, 19.83], [-8.24, 4.23, 20.88], [-9.91, 0.46, 21.03], [-6.46, 5.21, 21.53], [-6.42, 1.44, 21.56], [-5.62, 3.14, 21.74], [-7.44, 7.07, 21.81], [-8.04, 1.82, 22.61], [-9.83, 5.72, 22.69], [-9.07, 7.45, 22.88], [-9.01, 3.67, 22.92], [-5.49, 0.86, 23.38], [-7.16, 4.56, 23.56], [-8.41, 7.45, 24.6], [-9.91, 3.77, 24.81], [-6.5, 0.67, 25.2], [-6.26, 4.22, 25.2], [-6.28, 6.02, 25.91], [-7.2, 2.73, 25.74], [-5.3, 0.98, 46.35], [-5.35, 4.34, 46.35], [-3.88, 6.46, 46.15], [-4.21, 2.68, 45.99], [-2.72, 4.15, 45.8], [-2.69, 1.21, 45.77], [-6.71, 4.59, 44.4], [-6.64, 0.75, 44.35], [-1.56, 4.48, 44.17], [-1.5, 0.9, 44.16], [-5.1, 6.44, 44.31], [-7.82, 2.65, 44.22], [-0.6, 2.7, 44.26], [-1.92, 6.46, 44.58], [-4.86, 2.68, 44.16], [-8.24, 6.43, 44.22], [-2.8, 4.28, 42.67], [-0.2, 4.88, 42.67], [-0.13, 0.47, 42.68], [-2.74, 1.11, 42.65], [-9.15, 2.68, 42.39], [-4.24, 6.44, 42.21], [-4.09, 2.68, 42.24], [-9.21, 6.44, 42.39], [-5.29, 1.09, 41.94], [-7.87, 0.47, 41.93], [-7.94, 4.9, 41.91], [-5.33, 4.24, 41.92], [-1.43, 0.79, 40.36], [-1.48, 4.56, 40.36], [-6.59, 0.79, 40.36], [-6.65, 4.56, 40.36], [-0.15, 2.69, 40.36], [-2.82, 6.44, 40.36], [-5.83, 6.45, 40.36], [-7.46, 2.67, 40.37], [-10.07, 6.45, 40.36], [-3.22, 2.67, 40.36], [-7.87, 0.48, 38.77], [-5.31, 1.11, 38.77], [-5.36, 4.23, 38.77], [-7.93, 4.9, 38.77], [-4.09, 6.45, 38.43], [-9.2, 2.68, 38.43], [-9.26, 6.45, 38.43], [-4.04, 2.68, 38.43], [-0.2, 4.88, 38.09], [-2.76, 4.25, 38.09], [-2.71, 1.13, 38.08], [-0.14, 0.46, 38.08], [-6.65, 4.56, 36.49], [-6.59, 0.79, 36.49], [-1.48, 4.56, 36.49], [-1.43, 0.8, 36.49], [-5.36, 6.46, 36.49], [-7.93, 2.67, 36.49], [-0.61, 2.68, 36.49], [-2.36, 6.44, 36.49], [-4.86, 2.68, 36.49], [-8.43, 6.44, 36.49], [-2.77, 4.25, 34.9], [-0.2, 4.88, 34.9], [-0.14, 0.46, 34.9], [-2.71, 1.13, 34.9], [-9.2, 2.68, 34.56], [-4.09, 6.45, 34.56], [-4.04, 2.68, 34.56], [-9.25, 6.45, 34.56], [-5.31, 1.11, 34.22], [-7.87, 0.48, 34.22], [-7.93, 4.9, 34.21], [-5.36, 4.23, 34.21], [-1.37, 0.75, 32.67], [-1.43, 4.58, 32.68], [-6.62, 0.81, 32.6], [-6.68, 4.55, 32.59], [-0.12, 2.68, 32.62], [-2.81, 6.42, 32.71], [-5.83, 6.46, 32.59], [-7.44, 2.68, 32.67], [-10.09, 6.44, 32.62], [-3.23, 2.67, 32.65], [-7.95, 0.47, 31.1], [-5.41, 1.21, 30.91], [-5.42, 4.14, 30.92], [-8.0, 4.93, 31.08], [-4.16, 6.41, 30.75], [-9.22, 2.68, 30.56], [-9.29, 6.46, 30.58], [-4.0, 2.67, 30.79], [-0.24, 4.87, 30.23], [-2.78, 4.37, 30.66], [-2.77, 0.95, 30.68], [-0.21, 0.46, 30.29], [-6.81, 4.72, 28.67], [-6.66, 0.76, 28.73], [-1.74, 4.37, 28.97], [-1.72, 0.94, 28.99], [-5.27, 6.5, 28.78], [-7.72, 2.7, 28.92], [-0.64, 2.66, 28.83], [-2.35, 6.39, 28.84], [-3.31, 2.63, 28.78], [-8.3, 6.53, 28.79], [-2.31, 4.34, 26.93], [-2.37, 0.88, 27.05], [-3.89, 6.38, 26.83], [-3.67, 2.61, 26.65], [-5.09, 1.08, 26.7], [-5.11, 4.02, 27.12]], "relaxed_positions_A": [[-3.35, 4.59, 7.47], [-3.81, 1.1, 7.41], [-3.83, 2.86, 8.13], [-3.56, 6.63, 8.05], [-0.39, 3.23, 8.55], [-1.71, 7.23, 8.68], [-2.95, 2.6, 9.76], [-4.59, 6.27, 9.85], [-1.11, 3.44, 10.48], [-1.11, 7.19, 10.41], [-0.28, 1.38, 10.66], [-2.05, 5.31, 10.69], [-2.66, 0.03, 11.46], [-4.48, 3.96, 11.53], [-3.7, 5.68, 11.72], [-3.68, 1.87, 11.74], [-0.17, 6.63, 12.26], [-1.91, 2.86, 12.42], [-2.95, 5.55, 13.45], [-4.64, 1.78, 13.61], [-1.18, 6.56, 14.12], [-1.12, 2.77, 14.14], [-0.37, 4.49, 14.33], [-2.06, 0.88, 14.37], [-2.76, 3.12, 15.2], [-4.57, 7.04, 15.24], [-3.7, 1.23, 15.43], [-3.76, 4.98, 15.44], [-0.18, 2.21, 15.96], [-1.98, 5.99, 16.12], [-2.95, 1.11, 17.16], [-4.76, 4.89, 17.32], [-1.18, 2.12, 17.83], [-1.23, 5.87, 17.85], [-0.37, 0.06, 18.04], [-2.18, 3.98, 18.08], [-2.87, 6.22, 18.91], [-4.57, 2.61, 18.94], [-3.82, 4.33, 19.14], [-3.76, 0.54, 19.15], [-0.29, 5.31, 19.67], [-1.98, 1.55, 19.83], [-3.02, 4.22, 20.85], [-4.79, 0.43, 21.01], [-1.24, 5.24, 21.55], [-1.21, 1.44, 21.55], [-0.47, 3.16, 21.8], [-2.28, 7.07, 21.79], [-2.88, 1.75, 22.57], [-4.7, 5.67, 22.65], [-3.95, 7.41, 22.79], [-3.81, 3.62, 22.78], [-0.31, 0.88, 23.39], [-2.11, 4.72, 23.5], [-3.4, 7.31, 24.58], [-4.58, 3.5, 24.73], [-1.4, 0.64, 25.14], [-1.26, 4.42, 25.15], [-1.02, 6.23, 25.65], [-2.16, 2.59, 25.21], [-8.52, 4.59, 7.47], [-8.97, 1.1, 7.41], [-9.0, 2.86, 8.13], [-8.73, 6.63, 8.05], [-5.55, 3.23, 8.55], [-6.87, 7.23, 8.68], [-8.12, 2.6, 9.76], [-9.75, 6.27, 9.85], [-6.27, 3.44, 10.48], [-6.27, 7.19, 10.41], [-5.44, 1.38, 10.66], [-7.21, 5.31, 10.69], [-7.82, 0.03, 11.46], [-9.64, 3.96, 11.53], [-8.86, 5.68, 11.72], [-8.84, 1.87, 11.74], [-5.33, 6.63, 12.26], [-7.07, 2.86, 12.42], [-8.11, 5.55, 13.45], [-9.81, 1.78, 13.61], [-6.34, 6.56, 14.12], [-6.28, 2.77, 14.14], [-5.53, 4.49, 14.33], [-7.23, 0.88, 14.37], [-7.92, 3.12, 15.2], [-9.73, 7.04, 15.24], [-8.87, 1.23, 15.43], [-8.92, 4.98, 15.44], [-5.34, 2.21, 15.96], [-7.15, 5.99, 16.12], [-8.11, 1.11, 17.16], [-9.92, 4.89, 17.32], [-6.34, 2.12, 17.83], [-6.4, 5.87, 17.85], [-5.53, 0.06, 18.04], [-7.34, 3.98, 18.08], [-8.04, 6.22, 18.91], [-9.73, 2.61, 18.94], [-8.98, 4.33, 19.14], [-8.92, 0.54, 19.15], [-5.46, 5.31, 19.67], [-7.15, 1.55, 19.83], [-8.24, 4.22, 20.88], [-9.92, 0.45, 21.03], [-6.47, 5.2, 21.55], [-6.42, 1.43, 21.56], [-5.62, 3.14, 21.73], [-7.45, 7.07, 21.81], [-8.04, 1.81, 22.61], [-9.82, 5.71, 22.7], [-9.08, 7.44, 22.89], [-9.0, 3.67, 22.95], [-5.49, 0.86, 23.38], [-7.15, 4.55, 23.56], [-8.43, 7.46, 24.61], [-9.92, 3.75, 24.84], [-6.5, 0.66, 25.21], [-6.26, 4.21, 25.22], [-6.27, 6.05, 25.89], [-7.21, 2.71, 25.71], [-5.32, 0.99, 46.39], [-5.37, 4.35, 46.39], [-3.9, 6.47, 46.2], [-4.23, 2.68, 46.03], [-2.74, 4.15, 45.84], [-2.71, 1.22, 45.81], [-6.73, 4.6, 44.44], [-6.65, 0.76, 44.39], [-1.58, 4.48, 44.21], [-1.52, 0.91, 44.2], [-5.12, 6.45, 44.35], [-7.84, 2.66, 44.26], [-0.61, 2.7, 44.3], [-1.93, 6.46, 44.62], [-4.87, 2.68, 44.2], [-8.26, 6.43, 44.26], [-2.82, 4.28, 42.71], [-0.22, 4.88, 42.71], [-0.15, 0.48, 42.72], [-2.76, 1.11, 42.69], [-9.17, 2.69, 42.43], [-4.26, 6.45, 42.26], [-4.11, 2.69, 42.28], [-9.23, 6.45, 42.43], [-5.31, 1.1, 41.98], [-7.88, 0.47, 41.97], [-7.95, 4.91, 41.96], [-5.35, 4.25, 41.96], [-1.45, 0.8, 40.41], [-1.5, 4.57, 40.41], [-6.61, 0.8, 40.41], [-6.66, 4.57, 40.4], [-0.16, 2.69, 40.41], [-2.84, 6.44, 40.41], [-5.85, 6.46, 40.4], [-7.48, 2.68, 40.41], [-10.09, 6.46, 40.41], [-3.23, 2.68, 40.41], [-7.89, 0.48, 38.81], [-5.33, 1.12, 38.81], [-5.38, 4.23, 38.81], [-7.95, 4.9, 38.81], [-4.11, 6.45, 38.47], [-9.22, 2.69, 38.47], [-9.27, 6.45, 38.47], [-4.05, 2.68, 38.47], [-0.22, 4.88, 38.13], [-2.78, 4.25, 38.13], [-2.73, 1.14, 38.13], [-0.16, 0.46, 38.13], [-6.66, 4.57, 36.53], [-6.61, 0.8, 36.53], [-1.5, 4.57, 36.53], [-1.45, 0.8, 36.53], [-5.38, 6.46, 36.54], [-7.95, 2.67, 36.53], [-0.63, 2.69, 36.53], [-2.37, 6.45, 36.54], [-4.87, 2.69, 36.54], [-8.45, 6.45, 36.53], [-2.78, 4.25, 34.94], [-0.22, 4.89, 34.94], [-0.16, 0.47, 34.94], [-2.73, 1.14, 34.94], [-9.22, 2.69, 34.6], [-4.11, 6.45, 34.6], [-4.06, 2.68, 34.6], [-9.27, 6.45, 34.6], [-5.33, 1.11, 34.26], [-7.89, 0.49, 34.26], [-7.95, 4.91, 34.25], [-5.38, 4.23, 34.26], [-1.39, 0.76, 32.73], [-1.45, 4.59, 32.74], [-6.64, 0.82, 32.65], [-6.7, 4.56, 32.64], [-0.14, 2.69, 32.65], [-2.83, 6.43, 32.73], [-5.85, 6.46, 32.62], [-7.46, 2.68, 32.69], [-10.1, 6.45, 32.65], [-3.25, 2.68, 32.68], [-7.96, 0.49, 31.13], [-5.42, 1.21, 30.94], [-5.44, 4.15, 30.95], [-8.02, 4.93, 31.11], [-4.18, 6.42, 30.79], [-9.25, 2.69, 30.6], [-9.3, 6.47, 30.62], [-4.02, 2.68, 30.82], [-0.25, 4.89, 30.23], [-2.79, 4.37, 30.68], [-2.78, 0.97, 30.7], [-0.22, 0.46, 30.29], [-6.83, 4.72, 28.74], [-6.68, 0.77, 28.8], [-1.75, 4.39, 28.99], [-1.73, 0.94, 29.02], [-5.27, 6.5, 28.79], [-7.75, 2.7, 28.92], [-0.67, 2.66, 28.84], [-2.37, 6.4, 28.86], [-3.36, 2.64, 28.79], [-8.31, 6.54, 28.82], [-2.34, 4.35, 26.94], [-2.38, 0.89, 27.07], [-3.91, 6.38, 26.86], [-3.68, 2.61, 26.67], [-5.1, 1.08, 26.71], [-5.15, 4.04, 27.1]], "largest_force_eV_per_A": 0.027}, "notes_on_the_results": {"warnings": ["In the slab of La₂Hf₂O₇, the elements' potentials have shifted from the bulk's by amounts that differ by 0.25 eV, and their mean places its edges.", "La₂Hf₂O₇'s bare levels, and so the dipole, are those of its partly filled plane, and may be far from a real surface's. So may the line-up, where the crystals hardly bond.", "The joined cell has rearranged, moving an atom of O in La₂Hf₂O₇ by 1.5 Å, and another search could end elsewhere."]}, "run_times": ["structure search with the learned potential PET-MAD and D3 (230 atoms): 719 s on 16 vCPUs (AMD EPYC).", "r²SCAN+rVV10 potentials and edges of a bulk crystal in our DFT code, 2 runs (12 to 22 atoms): 5 to 9 s each on 16 vCPUs (AMD EPYC).", "HSE06 band edges of a bulk crystal in our DFT code (12 atoms): 8 s on 16 vCPUs (AMD EPYC).", "HSE06 band edges of a bulk crystal in our DFT code (22 atoms): 20 s on 60 vCPUs (AMD EPYC).", "r²SCAN+rVV10 relaxation of a slab in our DFT code, 3 runs (110 to 230 atoms): 54 to 697 s each on 16 vCPUs (AMD EPYC, Intel Xeon).", "r²SCAN+rVV10 single point of a slab in our DFT code, 3 runs (110 to 230 atoms): 57 to 372 s each on 16 vCPUs (AMD EPYC, Intel Xeon)."]}